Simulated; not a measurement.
{"series": "Wet etching by HF₂⁻, with 3 further water molecules: Ge(GeH₃)–GeH₃, with H or F on the centre", "what_changes": "the number of F groups on the centre", "about": "These values are gathered from the members' own records, and the series may have further members that aren't given here. A pair of members is compared in the methods that have both. The methods disagree on it if two put it in opposite orders, each by more than any stated margin, and it's otherwise too close to tell if one is within that margin. Signs are counted likewise. A percentage is null where the mean size is within the margin. Agreement between methods doesn't show that they're right.", "quantities": [{"quantity": "the free-energy barrier at 25 °C, in kJ/mol, as the largest rise from the separate reactants, their complex or an intermediate", "methods_and_checks": ["Each cluster is a free molecule, whose name gives the bond that breaks after a dash, or as atoms 1 and 2 of its SMILES, and one step's rate isn't a film's etch rate. The functionals' values are def2-TZVPD single points by PySCF 2.15.1, in SMD water unless another continuum is named, on B3LYP-D4's structures, which a learned potential proposed, and with B3LYP-D4's vibrations. Any CCSD(T) is Psi4 1.11's DLPNO, with MP2's correction to the basis limit and ωB97M-V's solvation. The separate reactants are the cluster alone, and the etchant with its waters, each at 1 mol/L but for water, which is pure. Every method's barrier is along the path whose top is the lowest found by ωB97M-V, though it may start from a minimum beside that path, and every method's highest free energy is on that same path, which needn't be the lowest by the other methods. These calculations missed their check against measurements. ωB97M-V's barriers are 13 kJ/mol (17%) off on average for molecules in water, and order 49 of 53 clearly different pairs rightly, but its differences are about as far off as the measured ones are large. Against films' etch rates it's 27 kJ/mol (30%) off for Si, Ge and their compounds, and 44 (54%) too low for metals' oxides. It orders only 24 of 35 clear pairs of films rightly, and wrongly makes nitride faster than silica in dilute HF, and Ge slower than Si in H₂O₂."], "members": [{"member": "GeH₂(GeH₃)–GeH₃", "note": "Direct. Its record lists a doubt.", "ωB97M-V": 155.6, "PBE0-D3(BJ)": 158.7, "r²SCAN-D4": 151.8, "LC-ωPBE-D3(BJ)": 172.6, "CCSD(T)": 170.3, "ωB97M-V in C-PCM": 160.4}, {"member": "GeH(GeH₃)F–GeH₃", "note": "Associative.", "ωB97M-V": 147.3, "PBE0-D3(BJ)": 147.8, "r²SCAN-D4": 138.6, "LC-ωPBE-D3(BJ)": 164.8, "ωB97M-V in C-PCM": 153.8}, {"member": "Ge(GeH₃)F₂–GeH₃", "note": "Associative. Its record lists a doubt.", "ωB97M-V": 137.6, "PBE0-D3(BJ)": 145.4, "r²SCAN-D4": 132.0, "LC-ωPBE-D3(BJ)": 161.4, "ωB97M-V in C-PCM": 126.1}], "agreement": {"margin": 4.0, "all methods": {"on_each_member's_sign": {"agree": 3, "disagree": 0}, "on_each_pair's_order": {"agree": 2, "disagree": 0, "too_close_to_tell": 1}}, "PBE0-D3(BJ) against ωB97M-V": {"on_each_member's_sign": {"agree": 3, "disagree": 0}, "on_each_pair's_order": {"agree": 2, "disagree": 0, "too_close_to_tell": 1}, "mean_difference": 3.8, "mean_absolute_difference_as_percent_of_the_mean_size": 2.6, "mean_absolute_difference_in_changes_between_members_as_percent_of_their_mean_size": 40.6}, "r²SCAN-D4 against ωB97M-V": {"on_each_member's_sign": {"agree": 3, "disagree": 0}, "on_each_pair's_order": {"agree": 3, "disagree": 0}, "mean_difference": -6.03, "mean_absolute_difference_as_percent_of_the_mean_size": 4.1, "mean_absolute_difference_in_changes_between_members_as_percent_of_their_mean_size": 27.2}, "LC-ωPBE-D3(BJ) against ωB97M-V": {"on_each_member's_sign": {"agree": 3, "disagree": 0}, "on_each_pair's_order": {"agree": 2, "disagree": 0, "too_close_to_tell": 1}, "mean_difference": 19.4, "mean_absolute_difference_as_percent_of_the_mean_size": 13.2, "mean_absolute_difference_in_changes_between_members_as_percent_of_their_mean_size": 37.8}, "ωB97M-V in C-PCM against ωB97M-V": {"on_each_member's_sign": {"agree": 3, "disagree": 0}, "on_each_pair's_order": {"agree": 3, "disagree": 0}, "mean_difference": -0.0667, "mean_absolute_difference_as_percent_of_the_mean_size": 5.2, "mean_absolute_difference_in_changes_between_members_as_percent_of_their_mean_size": 100.0}}}, {"quantity": "the path's highest free energy above the separate reactants at 25 °C, in kJ/mol", "methods_and_checks": ["Each cluster is a free molecule, whose name gives the bond that breaks after a dash, or as atoms 1 and 2 of its SMILES, and one step's rate isn't a film's etch rate. The functionals' values are def2-TZVPD single points by PySCF 2.15.1, in SMD water unless another continuum is named, on B3LYP-D4's structures, which a learned potential proposed, and with B3LYP-D4's vibrations. Any CCSD(T) is Psi4 1.11's DLPNO, with MP2's correction to the basis limit and ωB97M-V's solvation. The separate reactants are the cluster alone, and the etchant with its waters, each at 1 mol/L but for water, which is pure. Every method's barrier is along the path whose top is the lowest found by ωB97M-V, though it may start from a minimum beside that path, and every method's highest free energy is on that same path, which needn't be the lowest by the other methods. These calculations missed their check against measurements. ωB97M-V's barriers are 13 kJ/mol (17%) off on average for molecules in water, and order 49 of 53 clearly different pairs rightly, but its differences are about as far off as the measured ones are large. Against films' etch rates it's 27 kJ/mol (30%) off for Si, Ge and their compounds, and 44 (54%) too low for metals' oxides. It orders only 24 of 35 clear pairs of films rightly, and wrongly makes nitride faster than silica in dilute HF, and Ge slower than Si in H₂O₂."], "members": [{"member": "GeH₂(GeH₃)–GeH₃", "ωB97M-V": 155.6, "PBE0-D3(BJ)": 158.7, "r²SCAN-D4": 151.8, "LC-ωPBE-D3(BJ)": 172.6, "CCSD(T)": 170.3, "ωB97M-V in C-PCM": 160.4}, {"member": "GeH(GeH₃)F–GeH₃", "ωB97M-V": 147.3, "PBE0-D3(BJ)": 147.8, "r²SCAN-D4": 138.6, "LC-ωPBE-D3(BJ)": 164.8, "ωB97M-V in C-PCM": 153.8}, {"member": "Ge(GeH₃)F₂–GeH₃", "ωB97M-V": 137.6, "PBE0-D3(BJ)": 145.4, "r²SCAN-D4": 132.0, "LC-ωPBE-D3(BJ)": 161.4, "ωB97M-V in C-PCM": 126.1}], "agreement": {"margin": 4.0, "all methods": {"on_each_member's_sign": {"agree": 3, "disagree": 0}, "on_each_pair's_order": {"agree": 2, "disagree": 0, "too_close_to_tell": 1}}, "PBE0-D3(BJ) against ωB97M-V": {"on_each_member's_sign": {"agree": 3, "disagree": 0}, "on_each_pair's_order": {"agree": 2, "disagree": 0, "too_close_to_tell": 1}, "mean_difference": 3.8, "mean_absolute_difference_as_percent_of_the_mean_size": 2.6, "mean_absolute_difference_in_changes_between_members_as_percent_of_their_mean_size": 40.6}, "r²SCAN-D4 against ωB97M-V": {"on_each_member's_sign": {"agree": 3, "disagree": 0}, "on_each_pair's_order": {"agree": 3, "disagree": 0}, "mean_difference": -6.03, "mean_absolute_difference_as_percent_of_the_mean_size": 4.1, "mean_absolute_difference_in_changes_between_members_as_percent_of_their_mean_size": 27.2}, "LC-ωPBE-D3(BJ) against ωB97M-V": {"on_each_member's_sign": {"agree": 3, "disagree": 0}, "on_each_pair's_order": {"agree": 2, "disagree": 0, "too_close_to_tell": 1}, "mean_difference": 19.4, "mean_absolute_difference_as_percent_of_the_mean_size": 13.2, "mean_absolute_difference_in_changes_between_members_as_percent_of_their_mean_size": 37.8}, "ωB97M-V in C-PCM against ωB97M-V": {"on_each_member's_sign": {"agree": 3, "disagree": 0}, "on_each_pair's_order": {"agree": 3, "disagree": 0}, "mean_difference": -0.0667, "mean_absolute_difference_as_percent_of_the_mean_size": 5.2, "mean_absolute_difference_in_changes_between_members_as_percent_of_their_mean_size": 100.0}}}]}